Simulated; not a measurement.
{"formula": "Sr3Sc2MoO9", "space_group": "C2/m", "property": "phonon spectrum", "method": {"name": "harmonic phonons by finite displacements in r²SCAN", "program": "Our DFT code for the forces and phonopy 4.13 for the interpolation, with our own scripts for the force constants and sums", "known_error": "In our tests of r²SCAN, 11 of 136 crystals with a measured structure had an imaginary mode, and in 7 crystals whose lowest mode was at 20i to 73i cm⁻¹, VASP's lay within 9 cm⁻¹ of it."}, "notes": ["The force constants are from frozen waves at 6 distinct wavevectors, on a superlattice that is at least 11 Å across.", "The LO–TO splitting is from Born charges and ε∞ found by perturbation theory in our DFT code with r²SCAN.", "The zone's boundary is listed only where a wave doubles the cell.", "The dispersion's lines are in the reciprocal axes of the conventional cell, and run from Γ up to the wave that doubles the primitive cell. A point with * is interpolated, which is least sure for the lowest branches, and can make a real mode imaginary. At ζ = 0 the longitudinal modes have their shift for that direction.", "A negative frequency is an imaginary one.", "Wavevectors q are in the reciprocal axes of the conventional cell.", "The remaining notes are on the crystal's structure and ground state.", "The gap in r²SCAN is typically 20 to 30% too narrow, by our tests."], "caution": "Some of these results are doubtful; see the notes after them.", "structure": {"cell": {"a": 17.886, "b": 8.141, "c": 5.652, "beta": 108.36}, "sites": [["Sr", "4g", 0, 0.2378, 0], ["Sr", "8j", 0.1607, 0.243, 0.6675], ["Sc", "2c", 0, 0, 0.5], ["Sc", "2d", 0, 0.5, 0.5], ["Sc", "4i", 0.1664, 0, 0.1705], ["Mo", "4i", 0.3331, 0, 0.829], ["O", "4h", 0, 0.2542, 0.5], ["O", "4i", 0.0721, 0, 0.8703], ["O", "4i", 0.1033, 0, 0.4004], ["O", "4i", 0.2409, 0, 0.9312], ["O", "4i", 0.2743, 0, 0.484], ["O", "4i", 0.3978, 0, 0.1746], ["O", "4i", 0.4278, 0, 0.7395], ["O", "8j", 0.1705, 0.2631, 0.1709]], "relaxed_in": "r²SCAN", "starting_structure": "a guess, made by putting other elements into another crystal's structure, and relaxing or resizing it with learned potentials"}, "values": {"has_imaginary_modes": true, "most_imaginary_frequency_cm-1": -49, "most_imaginary_at": "Γ", "highest_frequency_cm-1": 820, "optical_frequencies_at_gamma_cm-1": [-49, -35, 80, 84, 86, 87, 88, 90, 95, 98, 100, 105, 105, 106, 118, 122, 134, 135, 143, 146, 156, 157, 173, 178, 180, 182, 182, 184, 196, 200, 208, 208, 217, 222, 225, 228, 237, 239, 242, 246, 248, 258, 261, 266, 287, 290, 293, 294, 308, 324, 334, 334, 342, 366, 368, 374, 375, 379, 385, 392, 397, 400, 424, 430, 430, 456, 460, 464, 480, 542, 548, 549, 553, 554, 554, 566, 568, 569, 573, 578, 579, 588, 754, 755, 762, 805, 820], "frequencies_at_zone_boundary_cm-1": {"q = (1, 0, 1/2)": [-45, 63, 70, 81, 85, 86, 90, 93, 99, 100, 103, 104, 109, 110, 110, 118, 121, 122, 128, 129, 137, 145, 148, 151, 154, 154, 171, 175, 176, 179, 193, 200, 219, 223, 225, 228, 229, 234, 242, 244, 252, 253, 258, 263, 272, 276, 281, 287, 289, 303, 303, 308, 311, 312, 321, 338, 346, 368, 383, 388, 397, 400, 409, 412, 420, 424, 443, 454, 459, 462, 466, 471, 543, 545, 554, 557, 560, 564, 564, 564, 567, 570, 577, 598, 718, 749, 757, 770, 808, 810], "q = (0, 0, 1/2)": [-36, 59, 63, 82, 84, 88, 88, 93, 97, 100, 102, 104, 106, 110, 111, 120, 124, 127, 133, 133, 141, 141, 146, 149, 154, 154, 172, 180, 180, 193, 194, 195, 205, 210, 218, 230, 233, 236, 236, 246, 257, 260, 261, 262, 268, 277, 281, 286, 286, 299, 304, 309, 310, 313, 320, 337, 348, 361, 382, 384, 397, 408, 410, 411, 422, 426, 442, 448, 455, 461, 471, 473, 548, 551, 554, 558, 560, 560, 562, 566, 568, 573, 577, 587, 724, 749, 759, 763, 809, 810], "q = (1, 0, 0)": [-21, 65, 65, 70, 74, 78, 80, 81, 86, 91, 92, 95, 97, 106, 110, 116, 123, 126, 129, 132, 136, 137, 137, 140, 144, 151, 151, 154, 164, 168, 190, 203, 207, 208, 219, 221, 229, 233, 234, 243, 254, 254, 259, 266, 272, 272, 275, 285, 287, 295, 300, 300, 326, 327, 333, 335, 340, 351, 378, 378, 408, 409, 412, 416, 424, 426, 437, 442, 449, 453, 457, 483, 543, 544, 548, 551, 554, 557, 565, 569, 572, 578, 584, 586, 727, 753, 758, 773, 810, 818], "q = (1/2, 1/2, 0)": [58, 62, 72, 73, 76, 82, 84, 85, 91, 99, 99, 100, 102, 102, 105, 112, 114, 126, 131, 132, 143, 144, 147, 149, 152, 154, 157, 165, 169, 175, 180, 198, 201, 210, 219, 223, 226, 234, 242, 242, 252, 262, 267, 273, 277, 279, 281, 287, 290, 299, 300, 310, 322, 323, 326, 347, 353, 361, 370, 381, 382, 399, 400, 417, 419, 422, 440, 442, 453, 455, 464, 470, 543, 547, 548, 551, 557, 557, 560, 568, 572, 578, 582, 583, 753, 755, 774, 776, 811, 813], "q = (1/2, 1/2, 1/2)": [74, 78, 83, 86, 88, 89, 91, 92, 95, 97, 98, 100, 102, 105, 111, 112, 117, 118, 143, 145, 151, 153, 154, 160, 161, 166, 168, 172, 173, 183, 192, 203, 207, 223, 224, 231, 234, 235, 239, 243, 256, 267, 268, 272, 276, 283, 286, 287, 290, 303, 306, 316, 327, 329, 346, 354, 357, 361, 369, 377, 378, 386, 398, 400, 406, 407, 447, 450, 457, 462, 464, 467, 540, 551, 555, 556, 560, 564, 565, 567, 574, 574, 583, 584, 749, 751, 765, 777, 806, 808]}, "dispersion_cm-1": {"(ζ, 0, 0)": {"ζ = 0": [-49, -35, 0, 0, 0, 80, 84, 86, 87, 90, 90, 95, 98, 100, 105, 106, 108, 120, 134, 135, 143, 146, 155, 156, 157, 173, 178, 180, 182, 184, 186, 196, 200, 208, 208, 217, 222, 228, 229, 239, 240, 242, 246, 250, 261, 266, 287, 290, 293, 294, 308, 324, 334, 335, 335, 357, 366, 373, 375, 379, 383, 392, 395, 400, 424, 430, 430, 432, 456, 464, 466, 480, 542, 548, 549, 554, 554, 555, 566, 569, 573, 578, 579, 586, 748, 754, 755, 762, 805, 820], "ζ = 1/2*": [-40, 35, 40, 44, 65, 78, 80, 83, 85, 86, 90, 94, 101, 104, 105, 112, 115, 123, 130, 134, 139, 142, 148, 151, 153, 158, 162, 169, 172, 175, 183, 204, 207, 208, 218, 220, 223, 228, 235, 240, 241, 242, 253, 262, 267, 275, 285, 286, 289, 301, 303, 309, 320, 325, 333, 350, 351, 364, 376, 379, 396, 404, 405, 408, 426, 428, 429, 437, 455, 459, 463, 481, 542, 547, 549, 552, 552, 557, 565, 569, 573, 578, 581, 586, 734, 751, 760, 769, 808, 819], "ζ = 1": [-21, 65, 65, 70, 74, 78, 80, 81, 86, 91, 92, 95, 97, 106, 110, 116, 123, 126, 129, 132, 136, 137, 137, 140, 144, 151, 151, 154, 164, 168, 190, 203, 207, 208, 219, 221, 229, 233, 234, 243, 254, 254, 259, 266, 272, 272, 275, 285, 287, 295, 300, 300, 326, 327, 333, 335, 340, 351, 378, 378, 408, 409, 412, 416, 424, 426, 437, 442, 449, 453, 457, 483, 543, 544, 548, 551, 554, 557, 565, 569, 572, 578, 584, 586, 727, 753, 758, 773, 810, 818]}, "(0, ζ, 0)": {"ζ = 0": [-49, -35, 0, 0, 0, 80, 84, 86, 87, 88, 90, 95, 98, 100, 105, 105, 106, 118, 122, 134, 135, 143, 146, 157, 158, 173, 180, 181, 182, 184, 195, 200, 208, 208, 217, 218, 222, 225, 228, 237, 239, 242, 248, 258, 260, 266, 287, 287, 290, 293, 296, 324, 334, 335, 342, 366, 368, 373, 374, 379, 385, 392, 397, 399, 424, 430, 430, 439, 456, 460, 464, 492, 542, 547, 549, 553, 554, 554, 566, 568, 569, 573, 578, 588, 754, 755, 755, 762, 805, 820], "ζ = 1/2*": [56, 57, 69, 75, 81, 81, 83, 87, 92, 95, 97, 98, 102, 103, 108, 110, 124, 128, 128, 131, 134, 142, 146, 150, 153, 157, 160, 161, 170, 176, 192, 194, 199, 213, 224, 225, 226, 229, 234, 247, 253, 263, 265, 267, 267, 275, 282, 287, 294, 303, 305, 316, 319, 324, 326, 350, 354, 363, 364, 371, 390, 400, 401, 416, 419, 424, 438, 447, 449, 457, 462, 471, 543, 546, 549, 551, 554, 558, 563, 568, 571, 578, 582, 583, 750, 762, 769, 778, 811, 813], "ζ = 1": [-21, 65, 65, 70, 74, 78, 80, 81, 86, 91, 92, 95, 97, 106, 110, 116, 123, 126, 129, 132, 136, 137, 137, 140, 144, 151, 151, 154, 164, 168, 190, 203, 207, 208, 219, 221, 229, 233, 234, 243, 254, 254, 259, 266, 272, 272, 275, 285, 287, 295, 300, 300, 326, 327, 333, 335, 340, 351, 378, 378, 408, 409, 412, 416, 424, 426, 437, 442, 449, 453, 457, 483, 543, 544, 548, 551, 554, 557, 565, 569, 572, 578, 584, 586, 727, 753, 758, 773, 810, 818]}, "(0, 0, ζ)": {"ζ = 0": [-49, -35, 0, 0, 0, 82, 84, 86, 87, 90, 90, 95, 98, 100, 105, 106, 108, 120, 134, 135, 143, 146, 149, 156, 157, 178, 180, 181, 182, 182, 184, 196, 200, 208, 208, 222, 222, 228, 230, 239, 239, 246, 248, 257, 261, 266, 283, 287, 293, 294, 308, 324, 333, 334, 335, 366, 367, 368, 375, 379, 379, 392, 397, 400, 424, 425, 430, 430, 456, 460, 464, 480, 542, 549, 550, 554, 554, 566, 568, 569, 571, 578, 579, 587, 744, 755, 757, 762, 805, 820], "ζ = 1/4*": [-21, 51, 61, 67, 78, 85, 89, 90, 91, 92, 94, 99, 101, 105, 107, 115, 124, 126, 128, 132, 138, 139, 146, 147, 154, 154, 167, 168, 176, 182, 189, 201, 210, 212, 219, 224, 226, 233, 241, 249, 251, 257, 260, 266, 268, 270, 273, 281, 282, 293, 304, 308, 325, 336, 338, 345, 356, 363, 375, 379, 389, 395, 405, 409, 419, 428, 436, 437, 461, 461, 465, 476, 542, 546, 550, 555, 557, 565, 565, 570, 574, 575, 580, 586, 736, 748, 756, 765, 805, 819], "ζ = 1/2": [-36, 59, 63, 82, 84, 88, 88, 93, 97, 100, 102, 104, 106, 110, 111, 120, 124, 127, 133, 133, 141, 141, 146, 149, 154, 154, 172, 180, 180, 193, 194, 195, 205, 210, 218, 230, 233, 236, 236, 246, 257, 260, 261, 262, 268, 277, 281, 286, 286, 299, 304, 309, 310, 313, 320, 337, 348, 361, 382, 384, 397, 408, 410, 411, 422, 426, 442, 448, 455, 461, 471, 473, 548, 551, 554, 558, 560, 560, 562, 566, 568, 573, 577, 587, 724, 749, 759, 763, 809, 810]}}, "density_of_states": {"bin_width_cm-1": 50, "percent_of_modes": [1, 12, 12, 10, 10, 10, 7, 6, 6, 5, 2, 11, 0, 0, 1, 3, 2], "percent_imaginary": 0.4}, "mean_frequency_cm-1": null, "zero_point_energy_meV_per_atom": null, "vibrational_entropy_J_per_K_mol_atoms": null, "isochoric_heat_capacity_J_per_K_mol_atoms": null}, "ground_state": {"method": "r²SCAN", "program": "our DFT code", "energy_above_hull_meV_per_atom": 0, "magnetic_order": "none"}, "notes_on_the_results": {"notes": ["There are imaginary modes at 4 of the 6 wavevectors that were calculated. The lowest calculated mode is 49i cm⁻¹ at Γ. It has 85% of its kinetic energy on O and 15% on Sr. O moves furthest. So the crystal would distort at 0 K, unless zero-point motion prevents it. Heat can make such a structure stable, which harmonic phonons can't show.", "The optical frequencies at Γ are without the shift of the longitudinal modes, which takes none above the highest.", "The sums over the modes don't count as values, since they need every mode to be real. With every imaginary mode, which is 0.4% of all, taken as a real one of the same size, the sums over the zone give a mean frequency of 316 cm⁻¹, a zero-point energy of 58.8 meV per atom, and at 298 K an entropy of 22.8 and a heat capacity of 20.0 J/(K·mol of atoms). The lowest gap in the spectrum runs from 492 to 538 cm⁻¹."]}, "run_times": {"this_property": ["Our DFT code, r²SCAN single point, 241 runs: from 10 s (30 atoms, 72 k-points) to 2.2 min (60 atoms, 36 k-points) on 16 vCPUs, summing to 2.7 h.", "Our DFT code, r²SCAN DFPT permittivity and Born charges with their ground state (30 atoms, 48 k-points, further k-points of its own for the field's response): 27 s on 16 vCPUs (AMD EPYC).", "phonopy, phonon spectrum and thermal properties from given force constants (30 atoms): 16 s on 4 vCPUs (AMD EPYC).", "phonopy, phonon density of states from given force constants (30 atoms): 7 s on 4 vCPUs (AMD EPYC).", "phonopy, phonon dispersion from given force constants (30 atoms): 2 s on 4 vCPUs (AMD EPYC).", "Together these used 44 vCPU-hours."]}}